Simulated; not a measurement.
{"material": "amorphous Al₅₇Si₂₅Sc₁₈ oxide", "family": "silicate, aluminate and oxynitride glasses", "design": {"Al": 57, "Mg": 0, "Sr": 0, "La": 0, "Y": 0, "Sc": 18, "Ta": 0, "Ti": 0, "nitrogen": 0}, "nominal_atomic_percent": {"Al": 21.71, "Si": 9.52, "Sc": 6.86, "O": 61.91}, "method": "One small cell of this glass, which a learned potential quenched from the melt. r²SCAN in the DFT code relaxed the atoms without spin, in a cell whose volume the potential had set, and HSE06 was run on the result. A gap lies between a cell's highest filled and lowest empty levels at Γ, so tail and defect states count. The formation energy is from the elements' crystals and O₂ and N₂ molecules, with no correction. The quench is many orders of magnitude faster than any real melt's, and the glass has no hydrogen or pores, so a deposited film may be denser or lighter. This composition may crystallise or unmix when it is really melted.", "check_against_measurements": "None of these values has been checked against measurements.", "atoms_in_the_cell": {"Al": 17, "O": 49, "Sc": 5, "Si": 8}, "shows_crystalline_order": false, "formation_energy_ev_per_atom": -3.154, "r2scan_gap_ev": 4.391, "hse06_gap_ev": 5.669, "relaxation": {"converged": true, "steps": 11, "energy_change_ev": -0.156, "largest_force_left_ev_per_angstrom": 0.027}, "structure_from_the_learned_potential": {"cubic_cell_side_angstrom": 9.984, "positions_angstrom": {"Al": [[6.79, 7.554, 0.187], [8.465, 2.814, 2.412], [4.836, 4.732, 7.008], [6.018, 2.456, 6.119], [5.838, 3.727, 9.687], [0.369, 6.767, 5.569], [7.219, 8.06, 3.14], [3.95, 9.96, 7.651], [1.152, 8.85, 8.734], [6.03, 9.322, 5.939], [0.722, 1.754, 0.07], [1.323, 1.465, 3.128], [3.437, 1.878, 0.233], [1.256, 3.335, 8.007], [8.071, 2.26, 8.007], [0.853, 5.369, 2.879], [3.783, 6.061, 2.743]], "O": [[4.703, 0.668, 2.335], [9.1, 5.302, 9.355], [6.436, 9.453, 4.158], [6.456, 3.02, 8.168], [3.928, 6.198, 6.806], [7.364, 3.732, 0.721], [6.383, 8.602, 1.605], [2.785, 0.919, 6.723], [2.541, 4.754, 2.705], [8.15, 8.337, 9.422], [2.2, 1.866, 1.593], [2.65, 2.101, 4.25], [9.383, 1.885, 1.179], [4.59, 3.069, 0.798], [5.592, 2.072, 4.313], [7.417, 6.252, 1.124], [2.154, 2.355, 9.13], [0.577, 9.982, 9.973], [5.11, 4.778, 3.161], [9.72, 6.131, 7.059], [4.239, 0.535, 9.445], [3.924, 7.014, 4.19], [6.881, 6.559, 3.971], [4.073, 3.202, 6.366], [7.349, 1.317, 2.43], [8.756, 8.677, 2.396], [9.481, 7.964, 4.648], [4.934, 4.986, 8.781], [5.506, 0.815, 6.738], [0.935, 7.098, 2.607], [7.345, 8.703, 6.842], [6.084, 4.511, 5.693], [9.876, 9.12, 7.538], [1.639, 4.951, 8.472], [1.926, 7.491, 5.841], [7.688, 3.944, 3.725], [9.721, 2.654, 8.574], [1.013, 7.2, 9.304], [9.513, 4.592, 1.889], [4.414, 8.634, 6.222], [7.934, 2.419, 6.227], [9.878, 2.428, 3.622], [2.892, 8.66, 8.435], [0.315, 5.248, 4.572], [5.309, 7.82, 9.311], [1.027, 9.753, 3.221], [3.779, 7.04, 1.254], [7.967, 0.65, 8.713], [1.36, 3.076, 6.275]], "Sc": [[3.951, 3.038, 2.82], [8.548, 0.058, 0.848], [3.615, 6.726, 9.044], [9.357, 3.509, 5.16], [4.505, 9.002, 0.913]], "Si": [[6.023, 0.876, 3.274], [6.469, 5.0, 4.116], [8.343, 9.17, 7.993], [2.763, 2.27, 5.893], [0.35, 5.967, 8.533], [0.184, 8.386, 3.239], [3.501, 7.342, 5.697], [8.386, 5.033, 0.774]]}}, "structure_relaxed_by_dft": {"cubic_cell_side_angstrom": 9.984, "positions_angstrom": {"Al": [[6.785, 7.552, 0.178], [8.49, 2.819, 2.375], [4.867, 4.786, 7.0], [5.992, 2.459, 6.101], [5.834, 3.714, 9.68], [0.337, 6.775, 5.575], [7.288, 8.081, 3.178], [3.938, 9.959, 7.685], [1.126, 8.803, 8.707], [6.01, 9.33, 5.949], [0.485, 1.692, 9.797], [1.399, 1.449, 3.182], [3.377, 1.897, 0.286], [1.257, 3.362, 8.016], [8.013, 2.232, 7.93], [0.85, 5.377, 2.88], [3.782, 6.078, 2.752]], "O": [[4.769, 0.599, 2.359], [9.119, 5.246, 9.339], [6.487, 9.469, 4.187], [6.432, 3.004, 8.157], [3.928, 6.23, 6.824], [7.378, 3.703, 0.715], [6.446, 8.6, 1.608], [2.771, 0.977, 6.826], [2.542, 4.775, 2.72], [8.149, 8.328, 9.413], [2.407, 1.91, 1.791], [2.694, 2.1, 4.324], [9.367, 1.866, 1.119], [4.585, 3.074, 0.785], [5.599, 2.073, 4.309], [7.383, 6.211, 1.061], [2.033, 2.361, 9.231], [0.539, 9.947, 9.933], [5.121, 4.788, 3.142], [9.719, 6.114, 7.063], [4.171, 0.543, 9.49], [3.95, 7.022, 4.198], [6.924, 6.55, 3.932], [4.106, 3.223, 6.401], [7.377, 1.317, 2.437], [8.807, 8.673, 2.378], [9.451, 7.961, 4.629], [4.973, 5.019, 8.786], [5.505, 0.822, 6.763], [0.982, 7.103, 2.637], [7.303, 8.674, 6.856], [6.102, 4.554, 5.676], [9.86, 9.063, 7.504], [1.66, 4.962, 8.479], [1.908, 7.485, 5.799], [7.693, 3.933, 3.706], [9.671, 2.649, 8.444], [0.996, 7.182, 9.331], [9.5, 4.588, 1.882], [4.378, 8.671, 6.214], [7.891, 2.421, 6.171], [9.919, 2.433, 3.59], [2.875, 8.636, 8.425], [0.277, 5.246, 4.563], [5.294, 7.885, 9.322], [1.079, 9.745, 3.245], [3.797, 7.052, 1.26], [7.979, 0.639, 8.681], [1.379, 3.117, 6.29]], "Sc": [[3.92, 3.043, 2.832], [8.481, 0.024, 0.87], [3.629, 6.747, 9.069], [9.359, 3.51, 5.123], [4.519, 9.023, 0.968]], "Si": [[6.057, 0.876, 3.291], [6.479, 5.0, 4.091], [8.331, 9.142, 7.982], [2.78, 2.298, 5.947], [0.358, 5.954, 8.534], [0.219, 8.388, 3.256], [3.487, 7.356, 5.698], [8.384, 5.009, 0.752]]}}, "run_times": ["a learned potential's quench at 7 K/ps in LAMMPS, 4 melts to a run, 4 runs (399 atoms): 3,252 to 3,476 s each on 4 vCPUs (AMD EPYC).", "a learned potential's quench of 6 small cells in LAMMPS (79 atoms): 148 s on 4 vCPUs (AMD EPYC).", "r²SCAN relaxation, 6 runs (79 to 81 atoms): 15 to 41 s each on 16 vCPUs (AMD EPYC, Intel Xeon).", "r²SCAN single point, 6 runs (79 to 81 atoms): 5 to 11 s each on 16 vCPUs (AMD EPYC, Intel Xeon).", "HSE06 single point, 6 runs (79 to 81 atoms): 11 to 21 s each on 16 vCPUs (AMD EPYC, Intel Xeon)."]}